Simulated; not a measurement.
{"material": "R-3m Bi(01-12) on R-3m AgInO₂(01-12)", "family": "metals on semiconductors and insulators", "design": {"substrate": "AgInO2", "film": "Bi", "fit": 1}, "method": "One abrupt interface between two stoichiometric slabs in vacuum, at 0 K, with the film strained to the substrate. Each crystal was relaxed beforehand in r²SCAN+rVV10 in VASP. The learned potential PET-MAD ranked its faces and endings, and with D3 chose the arrangement, and but for a ferromagnet set the film's thinning and inner displacements and each slab's far face, which DFT holds as they are. r²SCAN+rVV10 in our DFT code (PAW, 480 eV, dipole correction) relaxed up to 6 Å on each side of the interface, and the same atoms of each slab alone, for up to three pairs of endings. The values are those of the pair with the highest work of separation less what its two cuts cost in the potential. Band edges are those of the unstrained bulk crystals in HSE06, plus any spin–orbit shift from r²SCAN in VASP, lined up by the atoms' potentials in each slab's middle, and followed to the interface along any field there.", "check_against_measurements": {"summary": "The barriers were compared with published measurements on 249 pairs, whatever face was measured and with a pair's two barriers related by its measured gap, and were 0.45 eV off for electrons and 0.53 for holes (root mean square), with the largest misses on wide gaps. Their differences between two substrates under one metal beat predicting none, though for electrons only narrowly without the gaps of over 5 eV, but those between two metals on one substrate didn't: they were 0.44 eV off against 0.38, though 70% of those measured at 0.2 eV or more had the right sign. The works were compared with those of 62 pairs, mostly from liquid drops on ceramics or glass and then raised by 28% (the median by which the solid metals' calculated surface energies exceed their liquids' measured surface tensions), and were 0.76 J/m² too high on average, most of all on nitrides, SiC and diamond, and their differences were worse than predicting none (1.04 against 0.54 J/m²). The dipole is unchecked. Where two metals' barriers were calculated to differ by 0.65 eV or more, the measured difference was typically a third of that, so a ranking of metals is the calculation's, and may not hold in real contacts. The 25 electron barriers that were calculated at 0.6 eV or less, with 1.5 eV or more for holes, were 0.5 eV too low on average. About a fifth of the library was added after this comparison: most of its magnets, ordered alloys and semimetals, every crystal of over 24 atoms, and those with Pr, Nd or a noble gas. Eleven electron barriers with those metals, seven of them Cr's, were then 0.77 eV off, or 0.43 without Cr on BN, which was 2.2 eV too low. Three more were stopped unfinished.", "properties": {"electron barrier": {"bar": "missed, with an error in a change of substrate of 0.63 eV, against a bar of 0.40 and 1.31 for predicting no change", "least_change_taken_as_resolved": "0.65 eV"}, "hole barrier": {"bar": "missed, with an error in a change of substrate of 0.80 eV, against a bar of 0.40 and 1.71 for predicting no change", "least_change_taken_as_resolved": "0.8 eV"}}, "failed": {"a barrier's change between two metals on one substrate": "an error of 0.44 eV, against a bar of 0.40 and 0.38 for predicting no change", "work of separation": "an error in a change of 1.04 J/m², against a bar of 0.45 and 0.54 for predicting no change"}}, "warnings": ["Nothing tests whether the two crystals would react, or whether this interface could be grown. Other faces, endings or oxygen contents can give very different values."], "caution": "Some of these results are doubtful; see the notes after them.", "substrate": {"formula": "AgInO2", "space_group": "R-3m", "lattice_lengths_A": [3.275, 3.275, 18.912], "face": "(01-12)", "cells_in_the_ending": 1, "outer_planes_before_relaxing": "O, AgIn at 0.6 Å, O at 1.2 Å, O at 2.7 Å", "hse06_gap_eV": 1.62, "spin_orbit_coupling_included": true, "bare_ionisation_energy_eV": 6.28, "bare_electron_affinity_eV": 4.67}, "film": {"formula": "Bi", "space_group": "R-3m", "lattice_lengths_A": [4.524, 4.524, 12.052], "face": "(01-12)", "cells_in_the_ending": 1, "outer_planes_before_relaxing": "Bi₂, Bi₂ at 3.4 Å", "bare_work_function_eV": 4.15}, "fit": "2 cells of Bi(01-12) on 2 of AgInO₂(01-12), with [2-201] along [2-1-10], in 43.1 Å² and 88 atoms; the film is strained by +2.6% and −3.1% in the plane and +0.4% along its normal", "values": {"electron_barrier_eV": -0.1, "hole_barrier_eV": 1.72, "work_of_separation_J_per_m2": 0.7, "shortest_distance_across_A": 2.49, "interface_dipole_eV": -0.41}, "standard_errors": {"electron_barrier_eV": 0.2, "hole_barrier_eV": 0.2}, "definitions": {"electron_barrier_eV": "The substrate's conduction edge less the Fermi level.", "hole_barrier_eV": "The Fermi level less the substrate's valence edge.", "work_of_separation_J_per_m2": "The energy to part the interface into two relaxed slabs, with the film still strained.", "shortest_distance_across_A": "The shortest distance between an atom of the substrate and one of the film.", "interface_dipole_eV": "How far joining raises the film's levels against the substrate's, from where a common vacuum level puts them.", "standard_errors": "Rough allowances for tied endings, a field in a slab or charge in r²SCAN's bands. They aren't statistical, and leave out the method's own error."}, "search": ["the learned potential PET-MAD, with D3's dispersion, relaxed 32 placings, and has a work of separation of 0.65 J/m² for this one", "AgInO₂ ends, before relaxing and in one cell of its face, in O, AgIn at 0.6 Å, O at 1.2 Å, O at 2.7 Å", "Bi ends, before relaxing and in one cell of its face, in Bi₂, Bi₂ at 3.4 Å"], "other_endings": [], "bonding": "shortest distance across 2.49 Å (Bi–O, the film's atom first); contacts within 1.17 times their covalent radii and 0.7 Å of both atoms' shortest: Bi–O 2.3 per nm² at 2.49 Å", "structure": {"cell_A": [[6.551, 0.0, 0.0], [0.0, 6.582, 0.0], [0.0, 0.0, 50.4]], "symbols": "O Ag In O O Ag In O O Ag In O O Ag In O O Ag In O O Ag In O O Ag In O O Ag In O O Ag In O O Ag In O O Ag In O O Ag In O O Ag In O O Ag In O O Ag In O O Ag In O O Ag In O O Ag In O Bi Bi Bi Bi Bi Bi Bi Bi Bi Bi Bi Bi Bi Bi Bi Bi", "substrate_atoms": 72, "positions_from_the_learned_potential_A": [[6.55, 2.05, 7.69], [0.0, 0.08, 8.38], [1.64, 3.17, 8.33], [6.55, 4.59, 8.79], [1.64, 2.88, 10.46], [1.64, 0.89, 11.05], [0.0, 4.2, 10.96], [1.64, 5.47, 11.58], [0.0, 3.68, 13.09], [0.0, 1.69, 13.69], [1.64, 4.98, 13.69], [0.0, 6.29, 14.28], [1.64, 4.49, 15.81], [1.64, 2.51, 16.41], [0.0, 5.8, 16.41], [1.64, 0.52, 17.0], [0.0, 5.31, 18.53], [0.0, 3.32, 19.12], [1.64, 0.03, 19.12], [0.0, 1.33, 19.72], [1.64, 6.12, 21.24], [1.64, 4.14, 21.84], [0.0, 0.85, 21.84], [1.64, 2.15, 22.44], [0.0, 0.36, 23.96], [0.0, 4.95, 24.56], [1.64, 1.66, 24.56], [0.0, 2.96, 25.15], [1.64, 1.17, 26.69], [1.64, 5.76, 27.25], [6.55, 2.47, 27.25], [1.64, 3.76, 27.86], [6.55, 1.98, 29.42], [6.55, 6.5, 29.86], [1.64, 3.32, 29.96], [0.0, 4.51, 30.61], [3.27, 2.05, 7.69], [3.28, 0.08, 8.38], [4.91, 3.17, 8.33], [3.28, 4.59, 8.79], [4.91, 2.88, 10.46], [4.92, 0.89, 11.05], [3.28, 4.2, 10.96], [4.91, 5.47, 11.58], [3.28, 3.68, 13.09], [3.28, 1.69, 13.69], [4.91, 4.98, 13.69], [3.28, 6.29, 14.28], [4.91, 4.49, 15.81], [4.91, 2.51, 16.41], [3.28, 5.8, 16.41], [4.91, 0.52, 17.0], [3.28, 5.31, 18.53], [3.28, 3.32, 19.12], [4.91, 0.03, 19.12], [3.28, 1.33, 19.72], [4.91, 6.12, 21.24], [4.91, 4.14, 21.84], [3.28, 0.85, 21.84], [4.91, 2.15, 22.44], [3.28, 0.36, 23.96], [3.28, 4.95, 24.56], [4.91, 1.66, 24.56], [3.28, 2.96, 25.15], [4.91, 1.17, 26.69], [4.92, 5.75, 27.24], [3.27, 2.47, 27.25], [4.91, 3.76, 27.86], [3.27, 1.98, 29.41], [3.27, 6.49, 29.84], [4.92, 3.31, 29.95], [3.29, 4.5, 30.6], [3.81, 1.8, 42.71], [0.31, 1.55, 42.63], [0.48, 1.74, 39.58], [3.55, 1.52, 39.63], [0.39, 4.86, 36.26], [0.22, 1.32, 35.99], [0.39, 1.45, 32.91], [3.49, 1.35, 32.94], [0.54, 5.09, 42.71], [3.58, 4.84, 42.63], [3.76, 5.03, 39.58], [0.27, 4.81, 39.63], [3.68, 1.59, 36.01], [3.44, 4.65, 36.23], [3.55, 4.86, 33.14], [0.12, 4.57, 33.14]], "relaxed_positions_A": [[6.55, 2.05, 7.69], [0.0, 0.08, 8.38], [1.64, 3.17, 8.33], [6.55, 4.59, 8.79], [1.64, 2.88, 10.46], [1.64, 0.89, 11.05], [0.0, 4.2, 10.96], [1.64, 5.47, 11.58], [0.0, 3.68, 13.09], [0.0, 1.69, 13.69], [1.64, 4.98, 13.69], [0.0, 6.29, 14.28], [1.64, 4.49, 15.81], [1.64, 2.51, 16.41], [0.0, 5.8, 16.41], [1.64, 0.52, 17.0], [0.0, 5.31, 18.53], [0.0, 3.32, 19.12], [1.64, 0.03, 19.12], [0.0, 1.33, 19.72], [1.64, 6.12, 21.24], [1.64, 4.14, 21.84], [0.0, 0.85, 21.84], [1.64, 2.15, 22.44], [0.0, 0.36, 23.96], [0.0, 4.95, 24.56], [1.64, 1.66, 24.56], [0.0, 2.96, 25.15], [1.63, 1.17, 26.68], [1.63, 5.75, 27.26], [6.55, 2.47, 27.26], [1.63, 3.76, 27.89], [6.53, 1.97, 29.4], [6.52, 6.49, 29.87], [1.63, 3.28, 30.0], [-0.02, 4.51, 30.62], [3.27, 2.05, 7.69], [3.28, 0.08, 8.38], [4.91, 3.17, 8.33], [3.28, 4.59, 8.79], [4.91, 2.88, 10.46], [4.92, 0.89, 11.05], [3.28, 4.2, 10.96], [4.91, 5.47, 11.58], [3.28, 3.68, 13.09], [3.28, 1.69, 13.69], [4.91, 4.98, 13.69], [3.28, 6.29, 14.28], [4.91, 4.49, 15.81], [4.91, 2.51, 16.41], [3.28, 5.8, 16.41], [4.91, 0.52, 17.0], [3.28, 5.31, 18.53], [3.28, 3.32, 19.12], [4.91, 0.03, 19.12], [3.28, 1.33, 19.72], [4.91, 6.12, 21.24], [4.91, 4.14, 21.84], [3.28, 0.85, 21.84], [4.91, 2.15, 22.44], [3.28, 0.36, 23.96], [3.28, 4.95, 24.56], [4.91, 1.66, 24.56], [3.28, 2.96, 25.15], [4.91, 1.17, 26.67], [4.91, 5.76, 27.24], [3.27, 2.47, 27.26], [4.91, 3.77, 27.85], [3.27, 1.96, 29.4], [3.28, 6.47, 29.83], [4.9, 3.31, 29.94], [3.27, 4.5, 30.61], [3.76, 1.7, 42.65], [0.26, 1.45, 42.56], [0.43, 1.64, 39.52], [3.5, 1.42, 39.57], [0.43, 4.92, 36.3], [0.26, 1.37, 36.07], [0.48, 1.62, 32.9], [3.53, 1.32, 32.96], [0.49, 4.99, 42.65], [3.54, 4.74, 42.56], [3.71, 4.93, 39.52], [0.23, 4.71, 39.57], [3.73, 1.58, 36.09], [3.49, 4.62, 36.26], [3.6, 4.86, 33.13], [0.13, 4.67, 33.1]], "largest_force_eV_per_A": 0.031}, "notes_on_the_results": {"known_limit": "So thin a slab of Bi(01-12) tends to pair its four planes into two bilayers, and then lacks the bulk's interior. Against measurements of liquid metals on crystals with a gap, this method's works of separation did worse than predicting no change. They are those of ideal, clean faces, and can be many times the measured ones, above all on diamond, SiC and nitrides. Our DFT code often warns that a k-mesh, which is shifted off Γ, lacks the crystal's symmetry. For 107 bulk crystals with that warning, the HSE06 gaps were within 0.1 eV of VASP's. Its effect on the slabs is untested.", "warnings": ["The Fermi level has reached r²SCAN's own conduction band, whose carriers hold it back, so the barriers are less sure. The edges are read just behind the relaxed atoms.", "A negative barrier's size isn't reliable, since the edges were corrected after the charge had settled, and the k-mesh misses the band's extremum. It means that there is little or no barrier, and that the other is about the gap."]}, "run_times": ["structure search with the learned potential PET-MAD and D3 (88 atoms): 127 s on 16 vCPUs (AMD EPYC).", "r²SCAN+rVV10 potentials and edges of a bulk crystal in our DFT code (4 atoms): 7 s on 16 vCPUs (Intel Xeon).", "HSE06 band edges of a bulk crystal in our DFT code (4 atoms): 6 s on 16 vCPUs (AMD EPYC).", "r²SCAN+rVV10 relaxation of a slab in our DFT code, 3 runs (16 to 88 atoms): 34 to 461 s each on 16 vCPUs (Intel Xeon).", "r²SCAN+rVV10 single point of a slab in our DFT code, 3 runs (16 to 88 atoms): 20 to 244 s each on 16 vCPUs (AMD EPYC)."]}